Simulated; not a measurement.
{"formula": "LaNiGaN", "space_group": "P4/nmm", "property": "plasma frequency and Fermi velocity", "method": {"name": "r²SCAN", "program": "The DFT code and BoltzTraP2 26.3.1", "known_error": "In our tests on 28 metals, its plasma frequencies missed the measured ones by 13% in the median and were mostly too high, most of all in the magnets Fe and FeSn, at 1.7 and 2.6 times the measured."}, "notes": ["BoltzTraP2 interpolated the bands from 164 irreducible k-points. The sums over the Fermi surface are at 300 K, without spin–orbit coupling. The plasma frequency is Drude's, unscreened. All electrons are taken to have one mean free path λ, which isn't calculated. Correlations that make electrons heavier are left out."], "caution": "The crystal's structure or ground state is in some doubt; see the notes after the results.", "structure": {"origin_choice": 2, "cell": {"a": 3.787, "c": 8.998}, "sites": [["La", "2c", 0.25, 0.25, 0.3536], ["Ni", "2a", 0.75, 0.25, 0], ["Ga", "2c", 0.25, 0.25, 0.8434], ["N", "2c", 0.25, 0.25, 0.6237]], "relaxed_in": "r²SCAN", "starting_structure": "a guess, made by putting other elements into a known structure and scaling its cell"}, "values": {"plasma_frequency_eV": 3.81, "rms_fermi_velocity_1e5_m_per_s": 5.16, "resistivity_times_mean_free_path_1e-16_ohm_m2": 18.2, "lowest_plasma_frequency_eV": 3.22, "highest_plasma_frequency_eV": 4.08, "resistivity_times_mean_free_path_along_best_axis_1e-16_ohm_m2": 16.3, "resistivity_times_mean_free_path_along_worst_axis_1e-16_ohm_m2": 24.0}, "ground_state": {"method": "r²SCAN", "program": "dft", "energy_above_hull_meV_per_atom": 50, "magnetic_order": "none"}, "notes_on_the_results": {"notes": ["The plasma frequency is 4.08 eV in the ab plane and 3.22 along c, with a root mean square of 3.81. On their own k-mesh, these sums have 0.34 states per eV and atom at the Fermi level.", "The resistivity times λ is 16.3 × 10⁻¹⁶ Ω m² in the ab plane and 24.0 along c, with a harmonic mean of 18.2.", "The remaining notes are on the crystal's structure and ground state.", "The crystal's relaxation moved far from the starting structure."]}, "run_times": {"this_property": ["r²SCAN single point with band energies, 2 runs (8 atoms, 384 k-points): 14 s (bands at 72 k-points) and 15 s (bands at 164 k-points) on 4 vCPUs (AMD EPYC).", "r²SCAN single point with band energies (8 atoms, 384 k-points, bands at 320 k-points): 14 s on 16 vCPUs (AMD EPYC).", "BoltzTraP2, band interpolation and Boltzmann transport, 2 runs (8 atoms, 5 bands): 3 s (72 irreducible k-points) and 3 s (164 irreducible k-points) on 4 vCPUs (AMD EPYC).", "Together these used 6.1 vCPU-minutes."]}}